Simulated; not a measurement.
{"series": "The slip by [1 0 0] on (0 1 0) in D0a crystals", "what_changes": "the crystal", "about": "These values are gathered from the members' own records, and the series may have further members that aren't given here. A pair of members is compared in the methods that have both. The methods disagree on it if two put it in opposite orders, each by more than any stated margin, and it's otherwise too close to tell if one is within that margin. Signs are counted likewise. A percentage is null where the mean size is within the margin. Agreement between methods doesn't show that they're right.", "quantities": [{"quantity": "the highest energy on the straight path, in mJ/m²", "methods_and_checks": ["r²SCAN relaxed a member in the DFT code, with plane waves and PAW, and any other functional is a single point on that structure, scaled to its own volume but for HSE06 and TASK. The energy of slip hasn't been checked against measurements."], "members": [{"member": "Cu3Ge", "r2SCAN": 649.0, "PBEsol": 631.0, "RPBE": 502.0, "LDA": 661.0}, {"member": "Ag3Sn", "r2SCAN": 388.0, "PBEsol": 419.0, "RPBE": 304.0, "LDA": 441.0}], "agreement": {"margin": 5.0, "all methods": {"on_each_member's_sign": {"agree": 2, "disagree": 0}, "on_each_pair's_order": {"agree": 1, "disagree": 0}}, "PBEsol against r2SCAN": {"on_each_member's_sign": {"agree": 2, "disagree": 0}, "on_each_pair's_order": {"agree": 1, "disagree": 0}, "mean_difference": 6.5, "mean_absolute_difference_as_percent_of_the_mean_size": 4.7, "mean_absolute_difference_in_changes_between_members_as_percent_of_their_mean_size": 18.8}, "RPBE against r2SCAN": {"on_each_member's_sign": {"agree": 2, "disagree": 0}, "on_each_pair's_order": {"agree": 1, "disagree": 0}, "mean_difference": -116.0, "mean_absolute_difference_as_percent_of_the_mean_size": 22.3, "mean_absolute_difference_in_changes_between_members_as_percent_of_their_mean_size": 24.1}, "LDA against r2SCAN": {"on_each_member's_sign": {"agree": 2, "disagree": 0}, "on_each_pair's_order": {"agree": 1, "disagree": 0}, "mean_difference": 32.5, "mean_absolute_difference_as_percent_of_the_mean_size": 6.3, "mean_absolute_difference_in_changes_between_members_as_percent_of_their_mean_size": 15.7}}}, {"quantity": "the highest energy on the path that relaxes sideways, in mJ/m²", "methods_and_checks": ["r²SCAN relaxed a member in the DFT code, with plane waves and PAW, and any other functional is a single point on that structure, scaled to its own volume but for HSE06 and TASK. The energy of slip hasn't been checked against measurements."], "members": [{"member": "Cu3Ge", "r2SCAN": 444.0, "PBEsol": 415.0, "RPBE": 332.0, "LDA": 439.0}, {"member": "Ag3Sn", "r2SCAN": 247.0, "PBEsol": 265.0, "RPBE": 190.0, "LDA": 283.0}], "agreement": {"margin": 5.0, "all methods": {"on_each_member's_sign": {"agree": 2, "disagree": 0}, "on_each_pair's_order": {"agree": 1, "disagree": 0}}, "PBEsol against r2SCAN": {"on_each_member's_sign": {"agree": 2, "disagree": 0}, "on_each_pair's_order": {"agree": 1, "disagree": 0}, "mean_difference": -5.5, "mean_absolute_difference_as_percent_of_the_mean_size": 6.8, "mean_absolute_difference_in_changes_between_members_as_percent_of_their_mean_size": 23.9}, "RPBE against r2SCAN": {"on_each_member's_sign": {"agree": 2, "disagree": 0}, "on_each_pair's_order": {"agree": 1, "disagree": 0}, "mean_difference": -84.5, "mean_absolute_difference_as_percent_of_the_mean_size": 24.5, "mean_absolute_difference_in_changes_between_members_as_percent_of_their_mean_size": 27.9}, "LDA against r2SCAN": {"on_each_member's_sign": {"agree": 2, "disagree": 0}, "on_each_pair's_order": {"agree": 1, "disagree": 0}, "mean_difference": 15.5, "mean_absolute_difference_as_percent_of_the_mean_size": 5.9, "mean_absolute_difference_in_changes_between_members_as_percent_of_their_mean_size": 20.8}}}]}